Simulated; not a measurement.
{"series": "Single impacts of Ar at 50 eV on a free sheet of graphene, along the normal", "what_changes": "the aim", "about": "These values are gathered from the members' own records, and the series may have further members that aren't given here. A pair of members is compared in the methods that have both. The methods disagree on it if two put it in opposite orders, each by more than any stated margin, and it's otherwise too close to tell if one is within that margin. Signs are counted likewise. A percentage is null where the mean size is within the margin. Agreement between methods doesn't show that they're right.", "quantities": [{"quantity": "the share of its energy that the projectile takes away, in %", "methods_and_checks": ["Each value is from one trajectory of a neutral atom into a slab at rest, by Born–Oppenheimer dynamics in VASP in the functional that is named. In r²SCAN this method passed our check against measured scattering and trapping of noble gases on graphite, which doesn't test damage or sputtering. The periodic cells are small, which can change what leaves and the damage. Such cells were tested against much larger ones with Ar, on a learned potential. Where either cell lost an atom off its top, both lost as many in about 70%. The counts of broken bonds differed by 28% of their mean. Bonds are judged by distance."], "members": [{"member": "a point 0.1 Å from the highest C atom", "note": "In r²SCAN: The Ar is reflected, and keeps 2.04 eV (4.1% of its energy). Knocked out through the back: C. Once relaxed, the slab's remaining atoms are within 0.3 Å of their places, and no bond between them is broken or new. Its own record lists a doubt.", "r²SCAN": 4.1}, {"member": "a point 0.1 Å from the middle of the widest gap between the top atoms", "note": "In r²SCAN: The Ar is reflected, and keeps 2.00 eV (4.0% of its energy). Nothing else leaves within 254 fs. No bond is left broken or new.", "r²SCAN": 4.0}, {"member": "point 1 of an evenly scattered sequence", "note": "In r²SCAN: The Ar is reflected, and keeps 1.55 eV (3.1% of its energy). Nothing else leaves within 420 fs. Once relaxed, atoms of the slab that have moved by over 1 Å: 4 C (the deepest began level with the host's top), of which 2 took a like atom's place. The furthest move is 1.10 Å. Bonds between its remaining atoms that are broken: 3 C–C. New ones: 3 C–C (1.44 to 1.48 Å). Its own record lists a doubt.", "r²SCAN": 3.1}, {"member": "point 2 of an evenly scattered sequence", "note": "In r²SCAN: The Ar goes right through the slab, and keeps 8.47 eV (16.9% of its energy). Nothing else leaves within 269 fs. Once relaxed, atoms of the slab that have moved by over 1 Å: 2 C (the deepest began level with the host's top). The furthest move is 2.19 Å. Bonds between its remaining atoms that are broken: 4 C–C. New ones: 3 C–C (1.44 to 1.90 Å).", "r²SCAN": 16.9}]}, {"quantity": "the projectile's greatest depth beneath the host's highest atom, in Å", "methods_and_checks": ["Each value is from one trajectory of a neutral atom into a slab at rest, by Born–Oppenheimer dynamics in VASP in the functional that is named. In r²SCAN this method passed our check against measured scattering and trapping of noble gases on graphite, which doesn't test damage or sputtering."], "members": [{"member": "a point 0.1 Å from the highest C atom", "note": "Its own record lists a doubt.", "r²SCAN": 0.36}, {"member": "a point 0.1 Å from the middle of the widest gap between the top atoms", "r²SCAN": 0.19}, {"member": "point 1 of an evenly scattered sequence", "note": "Its own record lists a doubt.", "r²SCAN": 0.77}, {"member": "point 2 of an evenly scattered sequence", "note": "It goes right through the slab."}]}, {"quantity": "the greatest kinetic energy of any of the slab's atoms, in eV", "methods_and_checks": ["Each value is from one trajectory of a neutral atom into a slab at rest, by Born–Oppenheimer dynamics in VASP in the functional that is named. In r²SCAN this method passed our check against measured scattering and trapping of noble gases on graphite, which doesn't test damage or sputtering."], "members": [{"member": "a point 0.1 Å from the highest C atom", "note": "Its own record lists a doubt.", "r²SCAN": 17.33}, {"member": "a point 0.1 Å from the middle of the widest gap between the top atoms", "r²SCAN": 4.67}, {"member": "point 1 of an evenly scattered sequence", "note": "Its own record lists a doubt.", "r²SCAN": 4.73}, {"member": "point 2 of an evenly scattered sequence", "r²SCAN": 7.56}]}, {"quantity": "the potential energy at the step with the greatest force on the projectile, in eV", "methods_and_checks": ["Single points in VASP on structures from one r²SCAN trajectory for each member, counted from the slab at rest and the projectile far away. All the methods share those structures, and what an impact leaves is partly chance, so their agreement doesn't make a jump between members a trend. No such energy has been checked against a measurement."], "members": [{"member": "a point 0.1 Å from the highest C atom", "note": "Its own record lists a doubt.", "r²SCAN": 22.14, "r²SCAN+rVV10": 21.98, "PBEsol": 20.96, "RPBE": 22.5}, {"member": "a point 0.1 Å from the middle of the widest gap between the top atoms", "r²SCAN": 21.26, "r²SCAN+rVV10": 21.1, "PBEsol": 19.74, "RPBE": 21.27}, {"member": "point 1 of an evenly scattered sequence", "note": "Its own record lists a doubt.", "r²SCAN": 20.89, "r²SCAN+rVV10": 20.74, "PBEsol": 19.45, "RPBE": 20.98}, {"member": "point 2 of an evenly scattered sequence", "r²SCAN": 22.36, "r²SCAN+rVV10": 22.2, "PBEsol": 21.04, "RPBE": 22.61}], "agreement": {"margin": 0.2, "all methods": {"on_each_member's_sign": {"agree": 4, "disagree": 0}, "on_each_pair's_order": {"agree": 5, "disagree": 0, "too_close_to_tell": 1}}, "r²SCAN+rVV10 against r²SCAN": {"on_each_member's_sign": {"agree": 4, "disagree": 0}, "on_each_pair's_order": {"agree": 6, "disagree": 0}, "mean_difference": -0.158, "mean_absolute_difference_as_percent_of_the_mean_size": 0.7, "mean_absolute_difference_in_changes_between_members_as_percent_of_their_mean_size": 0.6}, "PBEsol against r²SCAN": {"on_each_member's_sign": {"agree": 4, "disagree": 0}, "on_each_pair's_order": {"agree": 5, "disagree": 0, "too_close_to_tell": 1}, "mean_difference": -1.37, "mean_absolute_difference_as_percent_of_the_mean_size": 6.3, "mean_absolute_difference_in_changes_between_members_as_percent_of_their_mean_size": 21.6}, "RPBE against r²SCAN": {"on_each_member's_sign": {"agree": 4, "disagree": 0}, "on_each_pair's_order": {"agree": 5, "disagree": 0, "too_close_to_tell": 1}, "mean_difference": 0.177, "mean_absolute_difference_as_percent_of_the_mean_size": 0.8, "mean_absolute_difference_in_changes_between_members_as_percent_of_their_mean_size": 22.9}}}, {"quantity": "the lasting energy of the relaxed slab and of all that left it, in eV", "methods_and_checks": ["Single points in VASP on structures from one r²SCAN trajectory for each member, counted from the slab at rest and the projectile far away. All the methods share those structures, and what an impact leaves is partly chance, so their agreement doesn't make a jump between members a trend. No such energy has been checked against a measurement. The periodic cells are small, which can change what leaves and the damage. Such cells were tested against much larger ones with Ar, on a learned potential. Where either cell lost an atom off its top, both lost as many in about 70%. The counts of broken bonds differed by 28% of their mean. Bonds are judged by distance."], "members": [{"member": "a point 0.1 Å from the highest C atom", "note": "One k-point couples the damage to its periodic images, so each method's value includes +0.49 eV, by which a shifted 2×2 mesh changes r²SCAN's on the same structures. Its own record lists a doubt.", "r²SCAN": 15.22, "r²SCAN+rVV10": 15.29, "PBEsol": 16.08, "RPBE": 14.77}, {"member": "a point 0.1 Å from the middle of the widest gap between the top atoms", "note": "No bond is left broken or new."}, {"member": "point 1 of an evenly scattered sequence", "note": "One k-point couples the damage to its periodic images, so each method's value includes +0.15 eV, by which a shifted 2×2 mesh changes r²SCAN's on the same structures. Its own record lists a doubt.", "r²SCAN": 8.44, "r²SCAN+rVV10": 8.47, "PBEsol": 8.13, "RPBE": 7.69}, {"member": "point 2 of an evenly scattered sequence", "note": "One k-point couples the damage to its periodic images, so each method's value includes +0.45 eV, by which a shifted 2×2 mesh changes r²SCAN's on the same structures.", "r²SCAN": 10.64, "r²SCAN+rVV10": 10.64, "PBEsol": 10.59, "RPBE": 9.81}], "agreement": {"margin": 0.3, "all methods": {"on_each_member's_sign": {"agree": 3, "disagree": 0}, "on_each_pair's_order": {"agree": 3, "disagree": 0}}, "r²SCAN+rVV10 against r²SCAN": {"on_each_member's_sign": {"agree": 3, "disagree": 0}, "on_each_pair's_order": {"agree": 3, "disagree": 0}, "mean_difference": 0.0333, "mean_absolute_difference_as_percent_of_the_mean_size": 0.3, "mean_absolute_difference_in_changes_between_members_as_percent_of_their_mean_size": 1.0}, "PBEsol against r²SCAN": {"on_each_member's_sign": {"agree": 3, "disagree": 0}, "on_each_pair's_order": {"agree": 3, "disagree": 0}, "mean_difference": 0.167, "mean_absolute_difference_as_percent_of_the_mean_size": 3.6, "mean_absolute_difference_in_changes_between_members_as_percent_of_their_mean_size": 17.3}, "RPBE against r²SCAN": {"on_each_member's_sign": {"agree": 3, "disagree": 0}, "on_each_pair's_order": {"agree": 3, "disagree": 0}, "mean_difference": -0.677, "mean_absolute_difference_as_percent_of_the_mean_size": 5.9, "mean_absolute_difference_in_changes_between_members_as_percent_of_their_mean_size": 5.6}}}]}